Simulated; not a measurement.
{"title": "V dissolved in tetragonal W₂N", "series": ["Guests in tetragonal W₂N, between the sites", "Guests in tetragonal W₂N, on the W site", "V in conducting nitrides, between the sites", "V in conducting nitrides, on a metal's site"], "method": "Plane-wave PAW DFT in our DFT code, in a neutral periodic cell of the ideal crystal, of fixed size, at 0 K, with no zero-point energy or spin–orbit coupling. The learned potentials PET-MAD-S 1.6 and PET-OMat-S 1.0 proposed starting structures, and give none of the values. r²SCAN relaxed them with quicker settings: a 2×2×2 k-mesh, a smearing of 0.2 eV, coarser grids, larger cores for a host's late metals, and plane waves that fade out around 390 eV. r²SCAN's energies are single points at those structures, on a 6×6×6 mesh (interpolated from a coarser one) with that cutoff at 510 eV and a search for lower electronic and magnetic states, and are extrapolated from a smearing of 0.1 eV to none. PBEsol, RPBE and optB86b-vdW gave single points on the coarse mesh, with spin only where r²SCAN has moments and with those structures stretched to each one's own lattice, and take r²SCAN's correction for the mesh.", "definitions": "A solution energy is that of putting one guest atom in the crystal, and is positive where that costs energy. The guest comes from body-centred cubic V. A removed host atom joins its own pure element (body-centred cubic W; N₂ gas), so energies for different sites aren't for one equilibrium. A relaxation volume is by how much the defect would swell the crystal at a fixed shape (which the bulk modulus also assumes), from the cell's pressure. The strain energy is roughly what that swelling would take off the solution energy, and hasn't been taken off.", "known_errors": "These solution energies haven't been checked against measurements. In tests, a final mesh 1.6 times as dense moved 9 solution energies by 0.03 eV on average (0.9% of their size, and 0.06 eV at most). Cells of twice the size moved 15 solution energies by 0.05 eV on average (1.4% of their size, and 0.19 eV at most). VASP in our DFT code's place moved 9 solution energies by 0.01 eV on average (0.3% of their size, and 0.03 eV at most).", "host": {"name": "tetragonal W₂N", "structure": "β-Mo₂N type, which is rock salt with ordered vacancies on half the nitrogen sites", "space_group": "I4_1/amd (141)", "r²SCAN lattice constants, Å": [4.288, 4.288, 7.86], "r²SCAN bulk modulus, GPa": 364, "supercell": "96 sites, at least 11.63 Å from their images", "formation energy, eV per atom": {"r²SCAN": -0.11, "PBEsol": -0.22, "RPBE": 0.06, "optB86b-vdW": -0.2}, "r²SCAN mean Bader charges, e": {"W": 0.84, "N": -1.68}}, "sites": {"on the W site": {"solution energy, eV": {"against pure W": {"r²SCAN": -1.57, "PBEsol": -1.47, "RPBE": -1.48, "optB86b-vdW": -1.46}}, "agreement": "r²SCAN, PBEsol, RPBE and optB86b-vdW put it from -1.57 to -1.46 eV, a spread of 7% of r²SCAN's value.", "in r²SCAN": {"guest's nearest atoms' distances, Å": {"N": [2.05, 2.11, 2.12]}, "guest's Bader charge, e": 1.13, "guest's Bader volume, Å³": 9.4, "guest's moment, μB": 0.0, "relaxation volume, Å³": -2.5, "those distances in the perfect crystal, Å": {"N": [2.11, 2.15, 2.15], "W": [2.72, 2.72]}, "guest's distance from the site, Å": 0.02, "largest move of a host atom, Å": 0.06, "strain energy of the fixed cell, eV": 0.01, "atoms around the guest (x y z from it, Å)": "N 0.01 0.00 -2.05; N 0.01 -2.11 -0.11; N 0.01 2.11 -0.11; W -2.09 0.00 1.67; W 2.11 0.00 1.67; W -2.12 0.00 -1.92; W 2.14 0.00 -1.92; W 0.01 2.10 1.98; W 0.01 -2.10 1.98; W -2.12 2.15 -0.26; W -2.12 -2.15 -0.26; W 2.14 -2.16 -0.26; W 2.14 2.16 -0.26; W 0.02 -2.13 -2.21; W 0.01 2.13 -2.21"}}, "added, as an interstitial": {"solution energy, eV": {"r²SCAN": 6.15, "PBEsol": 5.85, "RPBE": 5.66, "optB86b-vdW": 5.73}, "agreement": "r²SCAN, PBEsol, RPBE and optB86b-vdW put it from 5.66 to 6.15 eV, a spread of 8% of r²SCAN's value.", "in r²SCAN": {"form": "The guest lies off the sites, 1.56 Å from the nearest.", "guest's nearest atoms' distances, Å": {"N": [2.11, 2.12], "W": [2.21, 2.24, 2.27, 2.54]}, "guest's Bader charge, e": 0.64, "guest's Bader volume, Å³": 9.0, "guest's moment, μB": 0.0, "relaxation volume, Å³": 19.7, "atoms around the guest (x y z from it, Å)": "N 1.48 -0.60 1.38; N 1.48 1.44 -0.49; W -0.66 -1.08 1.81; W -0.71 2.02 -0.64; W 1.96 -0.71 -0.90; W -0.60 -0.58 -2.40; W 1.63 1.57 1.62; W -2.70 -0.55 -0.62; W -0.53 -2.79 -0.35; N -0.52 1.57 -2.68; N -2.70 -0.64 1.50; N -2.72 1.63 -0.43; N 1.65 -2.73 -0.50; W 1.58 1.62 -2.59; W -2.66 1.53 1.67", "strain energy of the fixed cell, eV": 0.38}}}, "notes_on_the_results": {"doubts": ["In r²SCAN this ideal crystal would gain by forming vacancies at any chemical potentials, so a real one probably differs from it, and nothing is given for an equilibrium."]}, "run_times": ["r²SCAN relaxation of the perfect supercell, in our DFT code (96 atoms): 58 s on 16 vCPUs (AMD EPYC).", "r²SCAN single points at the full cutoff, on the fine mesh with a search for lower electronic states, and on the coarse mesh, in our DFT code (96 atoms): 834 s on 16 vCPUs (AMD EPYC).", "single points in PBEsol, RPBE, optB86b-vdW, in our DFT code (96 atoms): 110 s on 8 vCPUs (AMD EPYC).", "relaxations of a reference crystal or molecule in each functional, in our DFT code, 8 runs (1 to 6 atoms): 8 to 37 s each on 8 vCPUs (AMD EPYC).", "a search for single sites' forms with the learned potential PET-MAD-S 1.6, which only proposes structures (96 atoms): 54 s on 4 vCPUs (AMD EPYC).", "r²SCAN relaxations of one site, in our DFT code (96 atoms): 267 s on 8 vCPUs (AMD EPYC 9755).", "r²SCAN single points at the full cutoff, on the fine mesh with a search for lower electronic states, and on the coarse mesh, in our DFT code, 8 runs (96 to 97 atoms): 42 to 56 s each on one H100.", "single points in PBEsol, RPBE, optB86b-vdW, in our DFT code, 2 runs (96 to 97 atoms): 11 to 45 s each on one H100.", "a search for forms and paths with the learned potential PET-MAD-S 1.6, which only proposes structures (97 atoms): 2,174 s on 8 vCPUs (AMD EPYC).", "a stretch of the search for the lowest path, which is many r²SCAN relaxations and elastic bands, in our DFT code (97 atoms): 482 s on one H100."]}